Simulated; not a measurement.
{"property": "energy of slip along a plane", "host": "C", "host_structure": "diamond-cubic", "slip": "slip by 1/2[1 1 0] on (0 0 1)", "series": ["The slip by 1/2[1 1 0] on (0 0 1) in diamond-cubic crystals", "Slip in diamond-cubic C"], "definition": "It's the generalised stacking-fault energy: the excess over the perfect crystal, for each unit of area, as the crystal above a plane slips on that below. Its highest value is the unstable fault energy, and isn't a dislocation's Peierls barrier. On the straight path the atoms and the cell relax only along the normal. Its second half mirrors its first. No atom relaxes along the vector, and the plane keeps its smallest cell, so a lower route may exist. Where the plane has unlike gaps between its layers of atoms, the curve is for one of them, which the structure shows.", "method": "r²SCAN, with plane waves and PAW, in a leaning periodic cell of 24 atoms with no vacuum, and one slip plane in its 21 Å. The learned potential PET-MAD mapped 99 shifts, up to 0.9 Å to either side of the straight path. It found no route over 4% lower, and r²SCAN's top fell by under 2% when it was shaken and freed sideways. The plane waves faded out smoothly about a cutoff of 390 eV, with Gaussian smearing of 0.05 eV, and energies are taken to zero width. It was relaxed on 11×11×1 (generalised) k-points, and its energy is on 18×18×1. The DFT code's search for lower electronic states ran on each final structure, and included magnetic ones. HSE06, PBEsol and LDA repeated the highest points as single points on r²SCAN's structures, at 390, 390 and 390 eV. The structures were scaled by 0.998 for PBEsol and 0.992 for LDA, which brings the pure host to that functional's own volume. HSE06 took the coarser mesh, and its energies add r²SCAN's change from that to the finer one. There is no spin–orbit coupling, and no vibration or temperature. Neighbours are listed out to 1.88 Å, or to 1.22 times the nearest one's distance if that is more.", "known_errors": "The energy of slip hasn't been checked against measurements. Cells half as long again moved six curves' tops by 0.3% on average. A search on a wider grid, with about four times the points, found no lower unbroken path for any of 20 curves drawn at random.", "geometry_r2SCAN": {"vector_in_the_printed_cells_ang": [0.0, 2.517, 0.0], "its_length_ang": 2.517, "gap_between_the_atomic_planes_ang": 0.89}, "straight_path": {"highest_energy_mJ_per_m2": {"r2SCAN": 15858, "HSE06": 17193, "PBEsol": 15251, "LDA": 15818}, "agreement": "The methods agree on the sign. They span 1.94e+03, or 12% of their mean size.", "its_share_of_the_vector": 0.5, "steepest_slope_r2SCAN_GPa": 271.34, "curve_r2SCAN": {"share_of_the_vector": [0.1, 0.2, 0.3, 0.4, 0.5], "energy_mJ_per_m2": [1400, 5499, 11720, 15623, 15858], "restoring_stress_GPa": [110.76, 211.62, 271.34, 24.24, 0.0], "expansion_along_the_normal_ang": [0.01, 0.05, 0.13, 0.67, 0.73], "gap_on_the_mesh_eV": [4.27, 3.1, 0.96, 0.0, 0.0], "shortest_distance_across_the_plane_ang": ["C–C 1.56", "C–C 1.63", "C–C 1.75", "C–C 2.30", "C–C 2.47"]}, "at_the_highest_point_r2SCAN": {"on_the_coarser_mesh_mJ_per_m2": 15867, "nearest_inequivalent_atoms": [{"element": "C", "height_ang": -5.26, "neighbours_ang": "4 C at 1.541", "bader_charge_e": 0.0}, {"element": "C", "height_ang": -4.37, "neighbours_ang": "4 C at 1.542", "bader_charge_e": 0.0}, {"element": "C", "height_ang": -3.48, "neighbours_ang": "2 C at 1.538, 2 C at 1.543", "bader_charge_e": 0.0}, {"element": "C", "height_ang": -2.59, "neighbours_ang": "2 C at 1.538, 2 C at 1.563", "bader_charge_e": 0.01}, {"element": "C", "height_ang": -1.66, "neighbours_ang": "2 C at 1.496, 2 C at 1.563", "bader_charge_e": 0.04}, {"element": "C", "height_ang": -0.86, "neighbours_ang": "2 C at 1.496", "bader_charge_e": -0.06}], "cell_ang": [[2.517, 0.0, 0.0], [0.0, 2.517, 0.0], [0.0, -1.259, 22.085]], "atoms_ang": ["C 1.259 1.259 0.082", "C 1.259 0.000 0.972", "C 0.000 0.000 1.862", "C 0.000 1.259 2.752", "C 1.259 1.259 3.642", "C 1.259 0.000 4.532", "C 0.000 0.000 5.422", "C 0.000 1.259 6.311", "C 1.259 1.259 7.203", "C 1.259 0.000 8.088", "C 0.000 0.000 9.015", "C 0.000 1.259 9.824", "C 1.259 0.000 11.535", "C 1.259 1.259 12.344", "C 0.000 1.259 13.271", "C 0.000 0.000 14.155", "C 1.259 0.000 15.048", "C 1.259 1.259 15.937", "C 0.000 1.259 16.827", "C 0.000 0.000 17.717", "C 1.259 0.000 18.607", "C 1.259 1.259 19.497", "C 0.000 1.259 20.387", "C 0.000 0.000 21.277"]}}, "perfect_crystal_r2SCAN": {"space_group": "Fd-3m (227)", "unstrained_cell_to_which_the_indices_refer": {"a_ang": 3.56, "b_ang": 3.56, "c_ang": 3.56, "alpha": 90.0, "beta": 90.0, "gamma": 90.0}, "bulk_modulus_at_fixed_shape_and_sites_GPa": 452, "unstrained_gap_eV": 4.36, "atoms": [{"element": "C", "neighbours_ang": "4 C at 1.541", "bader_charge_e": 0.0}]}, "notes_on_the_results": {"doubts": ["In HSE06 the DFT code warned of excitonic_instability. That is a numerical caution on a cell with little or no gap, and not a finding."]}, "run_times": ["r²SCAN relaxation of the perfect crystal, in the DFT code (2 atoms): 6 s on 8 vCPUs (AMD EPYC).", "a search of paths of slip on the learned potential PET-MAD (14 atoms): 21 s on 16 vCPUs (AMD EPYC).", "r²SCAN single points of the perfect crystal, in the DFT code (24 atoms): 30 s on 8 vCPUs (Intel Xeon).", "r²SCAN relaxations and single points along a slip, in the DFT code, 2 runs (24 atoms): 74 to 281 s each on 16 vCPUs (AMD EPYC, Intel Xeon).", "HSE06 single points on r²SCAN's structures, in the DFT code (24 atoms): 117 s on 16 vCPUs (AMD EPYC).", "PBEsol search for the perfect crystal's volume, in the DFT code (2 atoms): 3 s on 8 vCPUs (AMD EPYC).", "PBEsol single points on r²SCAN's structures, in the DFT code (24 atoms): 24 s on 16 vCPUs (AMD EPYC).", "LDA search for the perfect crystal's volume, in the DFT code (2 atoms): 3 s on 8 vCPUs (AMD EPYC).", "LDA single points on r²SCAN's structures, in the DFT code (24 atoms): 33 s on 16 vCPUs (Intel Xeon)."]}